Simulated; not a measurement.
{"title": "Ordered monolayers of R–PO(OH)₂ (R = 1H,1H,2H,2H-perfluorodecyl) on bare W(110)", "method": "Plane-wave PAW DFT in VASP 6.6.1, at 0 K with no vibrations. rev-vdW-DF2 relaxed the structures, and r²SCAN+rVV10, optB88-vdW and BEEF-vdW are single points on those. The three vdW-DFs use VASP's recommended PAW datasets at 500 eV, and r²SCAN+rVV10 harder ones at 600 eV. The single points have real-space projectors, a dipole correction and on a metal a finer mesh of k-points than the relaxations. Smearing is Gaussian, of 0.15 eV on a metal and otherwise 0.03, and energies are extrapolated to none. At each density, rigid molecules with extended chains were packed from random starts, the learned potential PET-MAD-S with D3 relaxed and varied the best of those, and DFT relaxed the lowest few. The free molecule is the lowest of up to four conformers, with its chain extended. A second search on the potential began from the lowest arrangements of the heads and their protons that it had found with ethyl tails.", "known_errors": "This kind of calculation missed our marks against measured monolayers, each of which was compared at its measured density, or else at the one with the lowest energy per molecule. For 33 layers the change of work function was off by 0.5 to 0.6 eV (69 to 87%, by the functional), mostly too negative, which is about as poor as guessing one value. Only 8 of those were measured from a clean face, and there rev-vdW-DF2 was off by 0.4 eV (56%). The tilts of 22 were off by 23° (109%), mostly too large. The thicknesses of 13 were off by 18%, and the densities of 18 by 19%, both mostly too small. The energies are unchecked. A second, harder search of 55 random layers found a packing over 0.1 eV lower for 3 of them, by up to 0.3 eV (16%). It moved their changes of work function, which depend strongly on the packing, by about 0.14 eV (12%) on average, and by up to 1.6 eV. Finer k-points moved 16 layers' energies by at most 0.02 eV (0.3% on average). The layer is a perfect crystal with at most three molecules in its cell, on a flat face. So small a cell can space the heads unevenly, which overstates a layer's crowding. A real layer has disordered chains, domains and pinholes, and may rebuild the face, as thiolates do on Cu, Ag and Au by binding adatoms. The search started from the stated form of the head, with acidic protons free to move, so another form may be lower. No barrier to forming the layer, or to its falling apart, was calculated. The energies leave out the entropy that a gas loses on binding, and any solvent, so they don't by themselves say which density forms. ", "face": {"name": "bare W(110)", "made": "The slab was cut from the bulk crystal, with 4 atomic layers. The lowest 2 are held at the bulk's places. It keeps the lattice constants of r²SCAN+rVV10, and was relaxed again in each layer's own cell."}, "molecule": {"formula": "C₁₀H₆F₁₇O₃P", "smiles": "OP(=O)(O)CCC(F)(F)C(F)(F)C(F)(F)C(F)(F)C(F)(F)C(F)(F)C(F)(F)C(F)(F)F", "R": "1H,1H,2H,2H-perfluorodecyl"}, "equation": "R–PO(OH)₂ → RPO₃H* + ½ H₂", "notation": "* marks what is on the face, and a negative energy is downhill from the clean face and the gas. A tilt is from the face's normal, and the thickness runs from the clean face's highest atom to each molecule's highest, both other than H, and is averaged over the cell's molecules. The change of work function is that of the vacuum level over the face, against that under the slab.", "layers": [{"molecules_per_nm²": 3.54, "area_per_molecule_Å²": 28.3, "molecules_in_the_cell": 1, "k_points": "8×8", "energy_of_the_equation_per_molecule_eV": {"rev-vdW-DF2": -3.21, "r²SCAN+rVV10": -3.45, "optB88-vdW": -3.83, "BEEF-vdW": -3.13}, "energy_per_area_in_rev-vdW-DF2_eV_per_nm²": -11.4, "change_of_work_function_eV": {"rev-vdW-DF2": -0.15, "r²SCAN+rVV10": -0.25, "optB88-vdW": -0.11, "BEEF-vdW": -0.04}, "work_function_of_the_clean_slab_eV": {"rev-vdW-DF2": 5.07, "r²SCAN+rVV10": 5.01, "optB88-vdW": 5.05, "BEEF-vdW": 5.05}, "tilt_of_each_tail_degrees": [29], "thickness_Å": 15.7, "gauche_bonds_within_the_cell's_tails": 0, "each_molecule's_bonds_to_the_face_Å": ["O–W 2.11, O–W 2.12"], "packings_relaxed_with_the_potential": 240, "DFT's_other_packings_above_it_eV_per_molecule": [0.04, 0.08]}, {"molecules_per_nm²": 2.83, "area_per_molecule_Å²": 35.3, "molecules_in_the_cell": 1, "k_points": "6×8", "energy_of_the_equation_per_molecule_eV": {"rev-vdW-DF2": -3.02, "r²SCAN+rVV10": -3.33, "optB88-vdW": -3.57, "BEEF-vdW": -2.8}, "energy_per_area_in_rev-vdW-DF2_eV_per_nm²": -8.6, "change_of_work_function_eV": {"rev-vdW-DF2": -1.79, "r²SCAN+rVV10": -1.96, "optB88-vdW": -1.77, "BEEF-vdW": -1.68}, "work_function_of_the_clean_slab_eV": {"rev-vdW-DF2": 5.08, "r²SCAN+rVV10": 5.03, "optB88-vdW": 5.08, "BEEF-vdW": 5.07}, "tilt_of_each_tail_degrees": [48], "thickness_Å": 13.2, "gauche_bonds_within_the_cell's_tails": 0, "each_molecule's_bonds_to_the_face_Å": ["O–W 2.16, O–W 2.16, O–W 2.47"], "packings_relaxed_with_the_potential": 240, "DFT's_other_packings_above_it_eV_per_molecule": [0.01, 0.15]}, {"molecules_per_nm²": 2.36, "area_per_molecule_Å²": 42.4, "molecules_in_the_cell": 1, "k_points": "5×8", "energy_of_the_equation_per_molecule_eV": {"rev-vdW-DF2": -3.15, "r²SCAN+rVV10": -3.42, "optB88-vdW": -3.64, "BEEF-vdW": -2.85}, "energy_per_area_in_rev-vdW-DF2_eV_per_nm²": -7.4, "change_of_work_function_eV": {"rev-vdW-DF2": -1.88, "r²SCAN+rVV10": -2.01, "optB88-vdW": -1.87, "BEEF-vdW": -1.79}, "work_function_of_the_clean_slab_eV": {"rev-vdW-DF2": 5.05, "r²SCAN+rVV10": 5.01, "optB88-vdW": 5.06, "BEEF-vdW": 5.05}, "tilt_of_each_tail_degrees": [54], "thickness_Å": 12.0, "gauche_bonds_within_the_cell's_tails": 1, "each_molecule's_bonds_to_the_face_Å": ["O–W 2.15, O–W 2.25, O–W 2.40"], "packings_relaxed_with_the_potential": 236, "DFT's_other_packings_above_it_eV_per_molecule": [0.15, 0.19]}], "between_the_densities": {"molecules_per_nm²_with_the_lowest_energy_per_molecule": {"rev-vdW-DF2": 3.54, "r²SCAN+rVV10": 3.54, "optB88-vdW": 3.54, "BEEF-vdW": 3.54}, "one_density_is_within_0.05_eV_of_the_lowest_in_every_method": true, "energy_of_each_added_molecule_eV": {"from 2.36 to 2.83 per nm²": {"rev-vdW-DF2": -2.4, "r²SCAN+rVV10": -2.8, "optB88-vdW": -3.3, "BEEF-vdW": -2.5}, "from 2.83 to 3.54 per nm²": {"rev-vdW-DF2": -4.0, "r²SCAN+rVV10": -3.9, "optB88-vdW": -4.9, "BEEF-vdW": -4.4}}, "note": "An added molecule's energy is a small difference between two layers, which magnifies their errors several times."}, "structure_of_one_layer": {"molecules_per_nm²": 3.54, "cell_Å": [[5.476, 0.0, 0.0], [-1.825, 5.162, 0.0], [0.0, 0.0, 42.0]], "atoms_Å": ["W 0.91 1.29 1.00 held", "W 1.83 2.58 3.24 held", "W 2.74 3.87 5.50", "W 0.03 -0.02 7.58", "W 0.00 3.87 1.00 held", "W 2.74 0.00 3.24 held", "W 3.65 1.29 5.48", "W -0.92 2.57 7.81", "W 3.65 1.29 1.00 held", "W -0.91 2.58 3.24 held", "W 0.00 3.87 5.45", "W 2.75 0.01 7.81", "W 2.74 3.87 1.00 held", "W 0.00 0.00 3.24 held", "W 0.91 1.29 5.50", "W 1.79 2.60 7.60", "O 2.90 0.23 9.92", "P 3.90 1.14 10.66", "O 4.34 2.41 9.90", "O 5.19 0.32 11.14", "C 3.11 1.64 12.18", "C 3.97 2.54 13.08", "C 3.14 3.07 14.23", "F 2.49 2.03 14.87", "F 2.14 3.91 13.75", "C 3.98 3.86 15.28", "F 5.01 3.04 15.68", "F 4.52 4.94 14.63", "C 3.21 4.37 16.55", "F 2.59 3.30 17.13", "F 2.26 5.25 16.12", "C 4.11 5.07 17.63", "F 5.05 4.17 18.05", "F 4.73 6.13 17.05", "C 3.31 5.57 18.89", "F 2.38 6.48 18.48", "F 2.68 4.51 19.46", "C 4.21 6.26 19.99", "F 4.83 7.34 19.43", "F 5.16 5.37 20.40", "C 3.42 6.75 21.25", "F 2.48 7.66 20.88", "F 2.80 5.69 21.84", "C 4.31 7.42 22.36", "F 5.21 6.54 22.86", "F 4.97 8.49 21.87", "F 3.50 7.83 23.36", "H 5.85 0.12 10.42", "H 2.79 0.73 12.72", "H 2.20 2.17 11.86", "H 4.37 3.40 12.51", "H 4.82 1.97 13.49"]}, "run_times": ["rev-vdW-DF2 relaxation of a molecule in VASP, with the learned potential PET-MAD-S choosing the steps, 3 runs (37 atoms): 749 to 2,086 s each on 32 vCPUs (AMD EPYC).", "single points of a molecule in VASP, in rev-vdW-DF2, optB88-vdW, BEEF-vdW (37 atoms): 1,159 s on 32 vCPUs (AMD EPYC).", "single points of a molecule in VASP, in r²SCAN+rVV10 (37 atoms): 684 s on 32 vCPUs (AMD EPYC).", "rev-vdW-DF2 relaxation of a molecule in VASP, with the learned potential PET-MAD-S choosing the steps (2 atoms): 160 s on 8 vCPUs (AMD EPYC).", "single points of a molecule in VASP, in rev-vdW-DF2, optB88-vdW, BEEF-vdW (2 atoms): 206 s on 8 vCPUs (AMD EPYC).", "single points of a molecule in VASP, in r²SCAN+rVV10 (2 atoms): 183 s on 8 vCPUs (AMD EPYC).", "search over packings with the learned potential PET-MAD-S and D3, 18 runs (28 to 60 atoms): 100 to 804 s each on 16 vCPUs (AMD EPYC, Intel Xeon).", "rev-vdW-DF2 relaxation in VASP, with the learned potential PET-MAD-S choosing the steps, 9 runs (52 to 60 atoms): 2,667 to 10,507 s each on 32 vCPUs (AMD EPYC).", "rev-vdW-DF2 relaxation in VASP, with the learned potential PET-MAD-S choosing the steps, 8 runs (16 to 24 atoms): 1,106 to 2,756 s each on 16 vCPUs (AMD EPYC, Intel Xeon).", "single points in VASP, in rev-vdW-DF2, optB88-vdW, BEEF-vdW, 5 runs (52 to 60 atoms): 2,222 to 4,370 s each on 32 vCPUs (AMD EPYC, Intel Xeon).", "single points in VASP, in rev-vdW-DF2, optB88-vdW, BEEF-vdW, 5 runs (16 to 24 atoms): 2,171 to 3,706 s each on 16 vCPUs (AMD EPYC).", "single points in VASP, in r²SCAN+rVV10, 6 runs (16 to 60 atoms): 3,561 to 8,470 s each on 32 vCPUs (AMD EPYC, Intel Xeon).", "single points in VASP, in rev-vdW-DF2, with spin, 3 runs (52 to 60 atoms): 1,184 to 2,227 s each on 32 vCPUs (AMD EPYC)."]}